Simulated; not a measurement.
{"formula": "Sr3Pd7Al2", "space_group": "R-3m", "property": "Bader charges", "method": {"name": "r²SCAN, with Bader's analysis of the density", "program": "our DFT code", "known_error": "In our tests on over 100 crystals, our DFT code's and VASP's mean charges of an element differed by 0.01 e in the median, and by about 0.3 e at most, in perchlorates, where our DFT code's match a calculation with all the electrons."}, "notes": ["Sites are numbered by element in the order of the structure's list, and are given only where an element's atoms differ by 0.05 e or more.", "A Bader charge is not an oxidation state: in a salt it's usually smaller, and in an alloy it also counts how the atoms share the space.", "Our own script averages the atoms' charges, and gives any maximum of the density on a bond between two like atoms of a non-metal or metalloid to those atoms.", "Electrons between the atoms, as in an electride, count as an atom's unless the density has a maximum there."], "structure": {"cell": {"a": 5.683, "c": 25.116}, "sites": [["Sr", "3a", 0, 0, 0], ["Sr", "6c", 0, 0, 0.1407], ["Pd", "3b", 0, 0, 0.5], ["Pd", "18h", 0.1653, 0.8347, 0.4087], ["Al", "6c", 0, 0, 0.3323]], "relaxed_in": "r²SCAN", "starting_structure": "a guess, made by putting other elements into another crystal's structure, and relaxing or resizing it with learned potentials"}, "values": {"mean_charges_e": {"Sr": 1.34, "Pd": -1.08, "Al": 1.75}, "charges_of_unlike_sites_e": {"Pd1": -0.73, "Pd2": -1.13}, "mean_basin_volumes_Å3": {"Sr": 18.5, "Pd": 23.4, "Al": 7.4}}, "ground_state": {"method": "r²SCAN", "program": "our DFT code", "energy_above_hull_meV_per_atom": 0, "magnetic_order": "none"}, "run_times": {"this_property": ["Our DFT code, r²SCAN single point with Bader charges (12 atoms, 392 k-points): 37 s on 4 vCPUs (AMD EPYC)."]}}